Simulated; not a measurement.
{"property": "nucleation of a metal on a surface: a small cluster, flat against heaped", "metal": "Re", "atoms": 3, "substrate": "bare RuAl(110)", "series": ["Re clusters on bare RuAl(110), by the number of atoms", "Clusters of 3 atoms on bare RuAl(110), by the metal", "Clusters of 3 Re atoms, by the substrate"], "slab": "The slab was cut from the bulk crystal, with 4 atomic layers. The lowest 2 are held at the bulk's places. Its cell has 64 atoms. In r²SCAN+rVV10 this slab is slightly lower with weak magnetic moments, which may be an artefact of the functional.", "method": "Plane-wave PAW DFT, with a dipole correction, a 3×3 k-mesh and 0.15 eV of Gaussian smearing, from which the energies are extrapolated to none. PBEsol (cutoff 420 eV) chose the structures. r²SCAN+rVV10 (450 eV) and RPBE (420 eV) relaxed those again wherever they give a value, with no wider search. All are on r²SCAN+rVV10's lattice. In the DFT code each final energy had a search for lower electronic states with collinear spins, which doesn't try every magnetic order. There is no spin–orbit, zero-point or thermal term, and no vibrations were calculated. The free atom is in each method's lowest state, which needn't be the real atom's.", "search": "The learned potentials PET-MAD-S v1.6.0 and PET-OMat-S v1.0.0 (with D3) and a third one relaxed 370 random, grown and altered starts, and any that split or came within 4.3 Å of its periodic image was dropped. PBEsol at 420 eV on a 2×2 k-mesh shifted off Γ began to relax 15 of their low structures, and went on with 5, of which 4 had the full settings. A potential also chose some of the relaxations' steps, but every structure here ends on DFT's own forces (at most 0.06 eV/Å, or 0.08 in the other relaxed methods).", "definitions": "A cluster is heaped if an atom sits on top of others, or stands over 1.2 Å above one and clearly further from the slab, so an upright one counts. Any other is called flat, and can be tilted, puckered or even three-dimensional. Either may be a saddle. One under which a bond of the slab has parted counts apart, as reacted. Reactions, alloying and defects weren't searched for. But for their difference, the energies are of the lower of flat and heaped, and a positive binding is a gain.", "known_errors": "This method missed our own marks against measurements. In r²SCAN+rVV10, dimers' binding on metals had a median error of 47% (0.09 eV; always guessing the measured median gives 34%), too strong in 6 of 14, with the right sign in 10 of 11 changes over 0.1 eV. Lone atoms' binding, nearly all on metals, had a median error of 26% (0.53 eV; always guessing the measured median gives 15%), too strong in 21 of 26, with the right sign in 48 of 62 changes over 0.1 eV. Whether the flat cluster of six is the lower gave the observed wetting in 50 of 59 pairs, and wrongly said 'wets' in 9 and 'does not wet' in 0, while guessing that metals alone are wetted gets 50. No nitride, silica or passivated face was among these. A search of twice the effort from another seed, on 25 random pairs of this sort, ended over 0.1 eV lower for 8 of 129 structures and as much higher for 1 (by at most 1.2 eV, or 11% of that one's binding against free atoms). It found 6 forms that the first hadn't, and missed 3. With a denser mesh (and a metal one layer thicker) or a wider sheet, the binding per atom of 12 clusters of four against free atoms moved by at most 0.09 eV (2%). Heaped less flat moved by at most 0.11 eV (10% of its mean size), but for one case whose new search missed the lowest heap, by 2.0 eV.", "doubts": ["Some of these results are doubtful; see the notes after them."], "energies_eV": {"heaped less flat, for the whole cluster (positive if flat is lower)": {"PBEsol": 1.41, "r²SCAN+rVV10": 1.38, "RPBE": 1.06}, "binding per atom, against lone adatoms": {"PBEsol": 0.39, "r²SCAN+rVV10": 0.45, "RPBE": 0.47}, "binding of the last atom, against a lone adatom": {"PBEsol": 0.47, "r²SCAN+rVV10": 0.62, "RPBE": 0.54}, "energy per atom over the bulk metal": {"PBEsol": 1.88, "r²SCAN+rVV10": 1.88, "RPBE": 1.71}, "binding per atom, against free atoms": {"PBEsol": 6.9, "r²SCAN+rVV10": 6.08, "RPBE": 5.34}}, "agreement_on_the_sign": {"heaped less flat, for the whole cluster (positive if flat is lower)": "all 3 methods agree", "binding per atom, against lone adatoms": "all 3 methods agree"}, "structures_in_PBEsol": {"surface_cell_ang": [[11.91, 0.0], [-5.95, 8.42]], "flat": {"shape": "planar", "raised_atoms": 0, "distances_between_neighbours_ang": [2.34, 2.34], "each_atom's_nearest_in_the_slab_ang": ["Ru 2.34, Ru 2.37", "Al 2.54, Al 2.66, Ru 2.89, Ru 2.90", "Ru 2.34, Ru 2.37"], "heights_over_the_clean_slab's_highest_atom_but_H_ang": [1.83, 2.0, 1.83], "largest_move_of_a_slab_atom_but_H_ang": 0.14, "bader_charge_e": -0.79, "atoms'_Hirshfeld_moments_muB": [0.1, 0.3, 0.1], "moment_of_the_cell_muB": 0.5, "work_function_eV": 4.27, "binding_within_the_cluster_lifted_off_and_frozen_eV": 7.35, "binding_of_that_frozen_cluster_to_the_slab_eV": 13.36, "distance_to_its_periodic_image_ang": 7.5, "atoms_from_its_middle_ang": ["Re -0.45 1.90 -0.06", "Re 0.91 0.00 0.11", "Re -0.46 -1.90 -0.06"], "nearest_slab_atoms_ang": ["Ru 1.07 2.15 -1.82", "Ru 1.07 -2.15 -1.82", "Ru -1.96 -2.13 -1.87", "Ru -1.96 2.14 -1.87", "Al -0.54 0.00 -1.98", "Al 2.59 0.00 -1.94", "Al -0.43 -4.30 -1.84", "Al -0.43 4.30 -1.84"]}, "heaped": {"shape": "planar", "raised_atoms": 1, "distances_between_neighbours_ang": [2.3, 2.3, 2.81], "each_atom's_nearest_in_the_slab_ang": ["Ru 2.41, Ru 2.41, Al 2.48", "Ru 2.41, Ru 2.41, Al 2.48", "Al 3.86"], "heights_over_the_clean_slab's_highest_atom_but_H_ang": [1.75, 1.75, 3.57], "largest_move_of_a_slab_atom_but_H_ang": 0.29, "bader_charge_e": -0.43, "atoms'_Hirshfeld_moments_muB": [-0.1, -0.1, 0.9], "moment_of_the_cell_muB": 0.8, "work_function_eV": 4.41, "binding_within_the_cluster_lifted_off_and_frozen_eV": 8.39, "binding_of_that_frozen_cluster_to_the_slab_eV": 10.92, "distance_to_its_periodic_image_ang": 8.2, "atoms_from_its_middle_ang": ["Re 0.01 -1.40 -0.61", "Re 0.01 1.40 -0.61", "Re -0.02 0.00 1.22"], "nearest_slab_atoms_ang": ["Ru -1.53 -2.11 -2.32", "Ru -1.53 2.11 -2.32", "Ru 1.55 2.11 -2.32", "Ru 1.55 -2.11 -2.32", "Al 0.01 0.00 -2.65", "Al 0.01 4.21 -2.27", "Al 0.01 -4.21 -2.27"]}}, "lone_adatom": {"binding_against_the_free_atom_eV": {"PBEsol": 6.51, "r²SCAN+rVV10": 5.63, "RPBE": 4.87}, "in_PBEsol": {"each_atom's_nearest_in_the_slab_ang": ["Ru 2.27, Ru 2.27"], "heights_over_the_clean_slab's_highest_atom_but_H_ang": [1.58], "largest_move_of_a_slab_atom_but_H_ang": 0.14, "bader_charge_e": -0.57, "atoms'_Hirshfeld_moments_muB": [0.0], "moment_of_the_cell_muB": 0.0, "work_function_eV": 4.44}}, "free_atom's_unpaired_electrons": {"PBEsol": 5.0, "r²SCAN+rVV10": 5.0, "RPBE": 5.0}, "bulk_metal_cohesive_energy_eV": {"PBEsol": 8.79, "r²SCAN+rVV10": 7.96, "RPBE": 7.04}, "clean_slab_in_PBEsol": {"work_function_eV": 4.78}, "other_runs": "Those of the lone adatom, the clean slab and the other references are in this pair's record of two atoms, and each smaller cluster's in its own.", "notes_on_the_results": {"doubts": ["The program questioned the state or energy of the heaped cluster in r²SCAN+rVV10 (lower_energy_magnetic_state) and the clean slab in r²SCAN+rVV10 (lower_energy_magnetic_state).", "The clean slab is magnetic in r²SCAN+rVV10, which may be an artefact, and the energies there include whatever of that magnetism the metal quenches."]}, "run_times": ["relaxations with a learned potential, and not DFT, 4 runs (67 atoms): 1 to 10 s each on one shared H100.", "search for a cluster's structures on the learned potential PET-MAD-S v1.6.0 (67 atoms): 250 s on 8 vCPUs (AMD EPYC).", "search for a cluster's structures on the learned potential PET-OMat-S v1.0.0 (67 atoms): 156 s on 8 vCPUs (Intel Xeon).", "PBEsol points of a first look at a cluster, in the DFT code, 8 runs (67 atoms): 10 to 15 s each on one H100.", "PBEsol points of a first look at a cluster (first steps chosen on PET-MAD-S v1.6.0, corrected to them), in the DFT code, 5 runs (67 atoms): 18 to 21 s each on one H100.", "PBEsol points of a first look at a cluster (first steps chosen on PET-OMat-S v1.0.0, corrected to them), in the DFT code, 2 runs (67 atoms): 17 s each on one H100.", "PBEsol points that relax a cluster, with the search for lower states (first steps chosen on PET-OMat-S v1.0.0, corrected to them), in the DFT code, 2 runs (67 atoms): 25 to 27 s each on one H100.", "PBEsol points that relax a cluster, with the search for lower states, in the DFT code (67 atoms): 72 s on one H100.", "PBEsol points that relax a cluster, with the search for lower states (first steps chosen on PET-MAD-S v1.6.0, corrected to them), in the DFT code (67 atoms): 25 s on one H100.", "r²SCAN+rVV10 points that relax a cluster, with the search for lower states (first steps chosen on PET-OMat-S v1.0.0, corrected to them), in the DFT code (67 atoms): 47 s on one H100.", "RPBE points that relax a cluster, with the search for lower states (first steps chosen on PET-OMat-S v1.0.0, corrected to them), in the DFT code (67 atoms): 29 s on one H100.", "PBEsol single points of a cluster lifted off its slab, with the search for lower states, in the DFT code, 2 runs (3 atoms): 10 s each on one H100.", "r²SCAN+rVV10 points that relax a cluster, with the search for lower states (first steps chosen on PET-MAD-S v1.6.0, corrected to them), in the DFT code (67 atoms): 32 s on one H100.", "RPBE points that relax a cluster, with the search for lower states (first steps chosen on PET-MAD-S v1.6.0, corrected to them), in the DFT code (67 atoms): 25 s on one H100."]}